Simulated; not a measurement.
{"formula": "AgScP2O7", "space_group": "P2_1/c", "property": "phonon spectrum", "method": {"name": "harmonic phonons by finite displacements in r²SCAN", "program": "The DFT code for the forces and phonopy 4.13 for the interpolation, with our own scripts for the force constants and sums", "known_error": "In our tests of r²SCAN on insulators without moments, the highest optical frequency at Γ, without any longitudinal shift, was typically 1.3% from the measured one (91 crystals) and the entropy at 298 K 1.2% (62), with nine in ten within about 6 and 4%, but one soft polar mode was 30% too low."}, "notes": ["The force constants are from frozen waves at 8 distinct wavevectors, on a superlattice that is at least 14 Å across.", "The LO–TO splitting is from Born charges and ε∞ found by perturbation theory with r²SCAN.", "The optical frequencies at Γ are without the shift of the longitudinal modes.", "The sums over the modes are given whether or not the crystal survives to each temperature, and leave out anharmonicity and thermal expansion.", "An instability between the calculated wavevectors could be missed, as could a weak one to a uniform strain.", "The Debye temperature is that of a Debye spectrum with the same mean frequency, and can lie far from the usual one, which rests on the sound waves.", "The dispersion's lines are in the reciprocal axes of the conventional cell, and run from Γ up to the wave that doubles the primitive cell. A point with * is interpolated, which is least sure for the lowest branches, and can make a real mode imaginary. At ζ = 0 the longitudinal modes have their shift for that direction. Only the lowest and the highest modes are listed, and … stands for the rest.", "Wavevectors q are in the reciprocal axes of the conventional cell.", "The remaining notes are on the crystal's structure and ground state.", "r²SCAN puts Cu's and Ag's filled d levels too high, so such a compound's gap is typically 0.8 to 1.5 eV too narrow, and can close."], "structure": {"cell": {"a": 7.446, "b": 8.224, "c": 9.851, "beta": 111.59}, "sites": [["Ag", "4e", 0.2043, 0.0249, 0.1886], ["Sc", "4e", 0.2405, 0.0081, 0.7462], ["P", "4e", 0.1772, 0.7108, 0.9515], ["P", "4e", 0.4231, 0.2462, 0.0409], ["O", "4e", 0.0421, 0.5881, 0.8491], ["O", "4e", 0.1372, 0.6148, 0.3945], ["O", "4e", 0.1918, 0.6994, 0.1085], ["O", "4e", 0.3161, 0.1354, 0.6001], ["O", "4e", 0.3164, 0.2113, 0.8805], ["O", "4e", 0.3815, 0.6592, 0.9428], ["O", "4e", 0.482, 0.0923, 0.1344]], "relaxed_in": "r²SCAN", "starting_structure": "a guess, made by putting other elements into another crystal's structure, and relaxing or resizing it with learned potentials"}, "values": {"has_imaginary_modes": false, "highest_frequency_cm-1": 1253, "optical_frequencies_at_gamma_cm-1": [30, 30, 32, 32, 51, 58, 61, 66, 70, 80, 90, 94, 96, 100, 110, 115, 122, 124, 126, 129, 131, 133, 139, 146, 146, 149, 154, 161, 168, 170, 173, 180, 185, 187, 193, 199, 205, 220, 220, 223, 224, 247, 252, 257, 258, 271, 272, 279, 282, 287, 291, 308, 308, 309, 320, 326, 331, 331, 340, 341, 356, 359, 364, 373, 373, 390, 394, 405, 406, 415, 426, 432, 438, 475, 476, 476, 491, 502, 506, 510, 512, 521, 524, 526, 534, 545, 550, 551, 555, 565, 578, 579, 590, 600, 610, 613, 623, 717, 727, 730, 744, 933, 933, 934, 934, 1022, 1023, 1027, 1030, 1033, 1038, 1046, 1053, 1073, 1075, 1085, 1092, 1095, 1099, 1102, 1109, 1114, 1119, 1128, 1132, 1140, 1185, 1224, 1245], "highest_longitudinal_frequency_at_gamma_cm-1": 1253, "frequencies_at_zone_boundary_cm-1": {"q = (1/2, 0, 0)": [28, 30, 31, 31, 53, 54, 57, 60, 61, 70, 82, 83, 86, 86, 94, 94, 94, 100, 107, 118, 125, 131, 131, 136, 139, 143, 151, 156, 156, 169, 169, 171, 172, 172, 184, 184, 186, 188, 194, 205, 223, 223, 230, 233, 241, 253, 254, 263, 264, 267, 278, 282, 286, 293, 302, 303, 308, 316, 318, 324, 335, 336, 344, 347, 357, 358, 367, 369, 392, 404, 409, 412, 422, 425, 426, 430, 470, 480, 480, 484, 511, 515, 519, 527, 530, 533, 534, 539, 551, 557, 563, 567, 581, 584, 586, 590, 608, 610, 619, 626, 715, 716, 730, 731, 934, 938, 947, 969, 1023, 1026, 1028, 1037, 1038, 1041, 1050, 1054, 1073, 1080, 1086, 1095, 1104, 1104, 1105, 1114, 1123, 1128, 1130, 1138, 1164, 1181, 1215, 1229], "q = (1/2, 0, 1/2)": [28, 28, 32, 32, 50, 50, 57, 57, 80, 80, 84, 84, 92, 92, 99, 99, 106, 106, 117, 117, 119, 119, 140, 140, 144, 144, 152, 152, 162, 162, 173, 173, 181, 181, 182, 182, 198, 198, 204, 204, 209, 209, 218, 218, 235, 235, 255, 255, 267, 267, 273, 273, 284, 284, 291, 291, 315, 315, 328, 328, 339, 339, 351, 351, 354, 354, 378, 378, 402, 402, 406, 406, 420, 420, 435, 435, 476, 476, 481, 481, 512, 512, 525, 525, 531, 531, 538, 538, 559, 559, 564, 564, 574, 574, 587, 587, 609, 609, 626, 626, 715, 715, 731, 731, 936, 936, 959, 959, 1023, 1023, 1033, 1033, 1039, 1039, 1048, 1048, 1075, 1075, 1099, 1099, 1101, 1101, 1103, 1103, 1120, 1120, 1132, 1132, 1194, 1194, 1214, 1214], "q = (1/2, 1/2, 0)": [29, 29, 34, 34, 55, 55, 58, 58, 81, 81, 87, 87, 91, 91, 99, 99, 108, 108, 120, 120, 121, 121, 133, 133, 141, 141, 156, 156, 161, 161, 165, 165, 175, 175, 184, 184, 193, 193, 201, 201, 208, 208, 225, 225, 238, 238, 254, 254, 267, 267, 272, 272, 289, 289, 300, 300, 318, 318, 330, 330, 334, 334, 348, 348, 362, 362, 363, 363, 402, 402, 409, 409, 418, 418, 431, 431, 475, 475, 482, 482, 513, 513, 528, 528, 532, 532, 539, 539, 552, 552, 557, 557, 574, 574, 591, 591, 608, 608, 628, 628, 718, 718, 729, 729, 935, 935, 948, 948, 1024, 1024, 1029, 1029, 1042, 1042, 1059, 1059, 1082, 1082, 1088, 1088, 1105, 1105, 1111, 1111, 1121, 1121, 1132, 1132, 1182, 1182, 1215, 1215], "q = (0, 0, 1/2)": [30, 30, 32, 32, 46, 46, 51, 51, 61, 61, 83, 83, 93, 93, 103, 103, 110, 110, 116, 116, 123, 123, 125, 125, 134, 134, 150, 150, 153, 153, 167, 167, 178, 178, 182, 182, 192, 192, 205, 205, 210, 210, 226, 226, 236, 236, 251, 251, 264, 264, 274, 274, 290, 290, 308, 308, 324, 324, 336, 336, 338, 338, 350, 350, 372, 372, 390, 390, 400, 400, 403, 403, 422, 422, 436, 436, 476, 476, 484, 484, 503, 503, 510, 510, 524, 524, 533, 533, 545, 545, 556, 556, 579, 579, 583, 583, 604, 604, 619, 619, 721, 721, 739, 739, 930, 930, 937, 937, 1022, 1022, 1030, 1030, 1035, 1035, 1050, 1050, 1074, 1074, 1085, 1085, 1107, 1107, 1113, 1113, 1118, 1118, 1130, 1130, 1202, 1202, 1244, 1244], "q = (0, 1/2, 1/2)": [30, 30, 34, 34, 54, 54, 57, 57, 67, 67, 70, 70, 88, 88, 89, 89, 99, 99, 105, 105, 120, 120, 130, 130, 139, 139, 143, 143, 153, 153, 166, 166, 175, 175, 181, 181, 188, 188, 201, 201, 225, 225, 226, 226, 261, 261, 262, 262, 279, 279, 280, 280, 299, 299, 309, 309, 319, 319, 327, 327, 333, 333, 339, 339, 366, 366, 367, 367, 395, 395, 398, 398, 427, 427, 428, 428, 481, 481, 485, 485, 506, 506, 507, 507, 526, 526, 528, 528, 550, 550, 555, 555, 582, 582, 583, 583, 609, 609, 619, 619, 731, 731, 732, 732, 934, 934, 934, 934, 1022, 1022, 1026, 1026, 1037, 1037, 1058, 1058, 1081, 1081, 1084, 1084, 1105, 1105, 1108, 1108, 1125, 1125, 1126, 1126, 1202, 1202, 1226, 1226], "q = (0, 1/2, 0)": [30, 30, 33, 33, 53, 53, 55, 55, 63, 63, 75, 75, 86, 86, 95, 95, 107, 107, 112, 112, 118, 118, 129, 129, 144, 144, 154, 154, 162, 162, 164, 164, 171, 171, 184, 184, 190, 190, 213, 213, 216, 216, 225, 225, 231, 231, 247, 247, 263, 263, 270, 270, 294, 294, 307, 307, 321, 321, 333, 333, 340, 340, 355, 355, 358, 358, 386, 386, 395, 395, 410, 410, 428, 428, 433, 433, 477, 477, 488, 488, 507, 507, 508, 508, 522, 522, 530, 530, 547, 547, 553, 553, 574, 574, 586, 586, 609, 609, 618, 618, 729, 729, 736, 736, 933, 933, 935, 935, 1023, 1023, 1026, 1026, 1036, 1036, 1063, 1063, 1079, 1079, 1090, 1090, 1100, 1100, 1109, 1109, 1116, 1116, 1134, 1134, 1191, 1191, 1232, 1232], "q = (1/2, 1/2, 1/2)": [30, 30, 34, 34, 56, 56, 58, 58, 76, 76, 78, 78, 87, 87, 95, 95, 95, 95, 99, 99, 120, 120, 136, 136, 150, 150, 155, 155, 162, 162, 166, 166, 173, 173, 184, 184, 191, 191, 202, 202, 223, 223, 227, 227, 252, 252, 253, 253, 270, 270, 270, 270, 295, 295, 298, 298, 317, 317, 320, 320, 334, 334, 345, 345, 359, 359, 366, 366, 400, 400, 404, 404, 423, 423, 428, 428, 476, 476, 480, 480, 514, 514, 527, 527, 533, 533, 533, 533, 555, 555, 558, 558, 580, 580, 585, 585, 609, 609, 627, 627, 718, 718, 728, 728, 938, 938, 946, 946, 1024, 1024, 1029, 1029, 1041, 1041, 1059, 1059, 1084, 1084, 1095, 1095, 1104, 1104, 1104, 1104, 1120, 1120, 1128, 1128, 1197, 1197, 1206, 1206]}, "dispersion_cm-1": {"(ζ, 0, 0)": {"ζ = 0": [0, 0, 0, 30, 32, 32, 32, 51, 58, 61, 68, 70, 80, 90, 94, 96, 100, "…", 1140, 1157, 1188, 1224, 1245], "ζ = 1/4*": [26, 27, 30, 31, 38, 40, 54, 58, 59, 60, 78, 80, 84, 90, 92, "…", 1139, 1160, 1185, 1219, 1238], "ζ = 1/2": [28, 30, 31, 31, 53, 54, 57, 60, 61, 70, 82, 83, 86, 86, 93, "…", 1138, 1164, 1181, 1215, 1229]}, "(0, ζ, 0)": {"ζ = 0": [0, 0, 0, 30, 30, 32, 37, 51, 58, 65, 68, 70, 80, 90, 95, 96, 100, "…", 1140, 1185, 1185, 1224, 1253], "ζ = 1/4*": [26, 31, 31, 34, 34, 43, 48, 53, 57, 67, 68, 72, 84, 86, 95, "…", 1138, 1187, 1189, 1225, 1246], "ζ = 1/2": [30, 30, 33, 33, 53, 53, 55, 55, 63, 63, 75, 75, 86, 86, 95, 95, 107, 107, 112, 112, 118, 118, 129, 129, 144, 144, 154, 154, 162, 162, "…", 1109, 1109, 1116, 1116, 1134, 1134, 1191, 1191, 1232, 1232]}, "(0, 0, ζ)": {"ζ = 0": [0, 0, 0, 30, 32, 32, 37, 51, 58, 61, 67, 70, 80, 90, 94, 96, 101, "…", 1140, 1173, 1224, 1242, 1245], "ζ = 1/4*": [25, 27, 30, 32, 32, 40, 52, 54, 57, 63, 69, 73, 87, 93, 95, "…", 1133, 1184, 1218, 1243, 1245], "ζ = 1/2": [30, 30, 32, 32, 46, 46, 51, 51, 61, 61, 83, 83, 93, 93, 103, 103, 110, 110, 116, 116, 123, 123, 125, 125, 134, 134, 150, 150, 153, 153, "…", 1113, 1113, 1118, 1118, 1130, 1130, 1202, 1202, 1244, 1244]}}, "density_of_states": {"bin_width_cm-1": 100, "percent_of_modes": [12, 17, 12, 11, 8, 12, 3, 3, 0, 3, 9, 7, 2]}, "mean_frequency_cm-1": 473, "mean_frequency_by_element_cm-1": {"Ag": 66, "Sc": 289, "P": 639, "O": 510}, "debye_temperature_of_the_mean_frequency_K": 908, "widest_gap_cm-1": 186, "branch_groups": [{"branches": 76, "range_cm-1": [0, 440], "kinetic_energy_percent": {"O": 60, "Ag": 16, "Sc": 14, "P": 10}}, {"branches": 4, "range_cm-1": [470, 491], "kinetic_energy_percent": {"O": 79, "P": 18}}, {"branches": 16, "range_cm-1": [502, 594], "kinetic_energy_percent": {"O": 69, "P": 26}}, {"branches": 4, "range_cm-1": [600, 631], "kinetic_energy_percent": {"O": 67, "P": 28}}, {"branches": 4, "range_cm-1": [715, 744], "kinetic_energy_percent": {"P": 54, "O": 45}}, {"branches": 4, "range_cm-1": [930, 986], "kinetic_energy_percent": {"O": 80, "P": 20}}, {"branches": 8, "range_cm-1": [1021, 1063], "kinetic_energy_percent": {"O": 82, "P": 18}}, {"branches": 12, "range_cm-1": [1073, 1140], "kinetic_energy_percent": {"O": 63, "P": 37}}, {"branches": 4, "range_cm-1": [1149, 1253], "kinetic_energy_percent": {"O": 61, "P": 39}}], "zero_point_energy_meV_per_atom": 88.0, "vibrational_free_energy_meV_per_atom": {"50 K": 88, "100 K": 85, "200 K": 75, "298 K": 59, "600 K": -24, "1000 K": -186}, "vibrational_entropy_J_per_K_mol_atoms": {"50 K": 2.3, "100 K": 6.1, "200 K": 13.3, "298 K": 19.2, "600 K": 32.7, "1000 K": 44.3}, "isochoric_heat_capacity_J_per_K_mol_atoms": {"50 K": 3.6, "100 K": 7.6, "200 K": 13.2, "298 K": 16.6, "600 K": 21.6, "1000 K": 23.6}, "isochoric_specific_heat_at_298_K_J_per_g_K": 0.559, "mean_on_site_force_constant_N_per_m": {"Ag": 41, "Sc": 268, "P": 1005, "O": 359}, "rms_displacement_along_one_axis_at_298_K_Å": {"Ag": 0.181, "Sc": 0.075, "P": 0.076, "O": 0.105}, "rms_displacement_along_one_axis_at_0_K_Å": {"Ag": 0.056, "Sc": 0.041, "P": 0.041, "O": 0.061}, "rms_displacement_by_axis_at_298_K_Å": {"Ag": {"a": 0.108, "b": 0.2, "c": 0.194}, "Sc": {"a": 0.077, "b": 0.077, "c": 0.072}, "P": {"a": 0.074, "b": 0.079, "c": 0.076}, "O": {"a": 0.106, "b": 0.101, "c": 0.106}}}, "ground_state": {"method": "r²SCAN", "program": "dft", "energy_above_hull_meV_per_atom": 0, "magnetic_order": "none"}, "notes_on_the_results": {"notes": ["The zone's boundary is listed only where a wave doubles the cell. The softest mode there has 99% of its kinetic energy on Ag. Ag moves furthest."]}, "run_times": {"this_property": ["r²SCAN single point, 298 runs: from 17 s (44 atoms, 32 k-points) to 3.8 min (88 atoms, 16 k-points) on 16 vCPUs, summing to 4.9 h.", "r²SCAN DFPT permittivity and Born charges with their ground state (44 atoms, 3×3×3 k-mesh, further k-points of its own for the field's response): 56 s on 16 vCPUs (AMD EPYC).", "phonopy, phonon spectrum and thermal properties from given force constants (44 atoms): 14 s on 4 vCPUs (AMD EPYC).", "phonopy, phonon density of states from given force constants (44 atoms): 5 s on 4 vCPUs (AMD EPYC).", "phonopy, phonon dispersion from given force constants (44 atoms): 2 s on 4 vCPUs (AMD EPYC).", "Together these used 79 vCPU-hours."]}}